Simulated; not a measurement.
{"formula": "Ga4AlSb5", "space_group": "R3m", "property": "Seebeck coefficient against doping and temperature", "of": {"carriers": "holes"}, "method": {"name": "Boltzmann equation at a constant relaxation time, on r²SCAN's bands with spin–orbit coupling and without rVV10", "program": "The DFT code and BoltzTraP2 26.3.1", "known_error": "In our tests on 18 doped crystals with gaps under 1 eV in r²SCAN, it missed 76 measured coefficients by 24 μV/K in the median, and nine in ten by under 100. Our checks add no k-points between the lines that a note describes, so a value can occasionally be off by several times what they show, above all where many bands cross near an edge, as in a supercell."}, "notes": ["The undoped values hang on the gap, and the coefficient above all on the assumption that electrons and holes have the same relaxation time. At 300 K they hold only for a perfect crystal, since a real one's defects can outnumber so few carriers.", "Each mass is that of one parabolic band with as many holes and the same conductivity or Seebeck coefficient. Those are of the holes alone, and count the undoped crystal's own among them.", "The values without an axis are for grains of all orientations side by side.", "While one sign of carrier conducts, the coefficient depends on how the relaxation time changes with energy, and not on its length. The second set of values has scattering in proportion to the density of states, which in doped crystals missed measurements by more, nearly always falling short, and sometimes had the wrong sign.", "Doping only moves the Fermi level in the static crystal's bands, which is crude at 10²¹ per cm³. Phonon drag and polarons are left out, and whether the crystal can be so doped or so heated isn't calculated.", "The remaining notes are on the crystal's structure and ground state.", "Without spin–orbit coupling, a narrow gap in r²SCAN+rVV10 of a compound of Sb, Te, Hg or Tl can be too wide as well as too narrow.", "With spin–orbit coupling a gap in r²SCAN+rVV10 is usually too narrow, so it needn't be nearer the real one than the gap without."], "caution": "Some of these results are doubtful; see the notes after them.", "structure": {"cell": {"a": 4.325, "c": 52.961}, "sites": [["Ga", "3a", 0, 0, 0], ["Ga", "3a", 0, 0, 0.2004], ["Ga", "3a", 0, 0, 0.3998], ["Ga", "3a", 0, 0, 0.6002], ["Al", "3a", 0, 0, 0.8], ["Sb", "3a", 0, 0, 0.0499], ["Sb", "3a", 0, 0, 0.2503], ["Sb", "3a", 0, 0, 0.4498], ["Sb", "3a", 0, 0, 0.6501], ["Sb", "3a", 0, 0, 0.8504]], "relaxed_in": "r²SCAN+rVV10", "starting_structure": "a guess, made by putting other elements into another crystal's structure, and relaxing or resizing it with learned potentials"}, "values": {"net_doping_per_cm3": [1e+18, 1e+19, 1e+20, 1e+21], "seebeck_coefficient_microvolt_per_K": {"300 K": [390, 202, 64, null], "600 K": [434, 290, 123, null], "900 K": [-69, 310, 173, null]}, "seebeck_coefficient_with_scattering_by_density_of_states_microvolt_per_K": {"300 K": [330, 151, 33, null], "600 K": [-44, 222, 70, null], "900 K": [-236, 56, 103, null]}, "seebeck_coefficient_by_axis_microvolt_per_K": {"a": {"300 K": [388, 201, 64, null], "600 K": [430, 290, 123, null], "900 K": [-91, 306, 173, null]}, "c": {"300 K": [396, 204, 63, null], "600 K": [446, 290, 123, null], "900 K": [-7, 318, 172, null]}}, "conductivity_over_relaxation_time_1e18_per_ohm_m_s": {"300 K": [0.092, 0.9, 7.6, null], "600 K": [0.087, 0.81, 7.2, null], "900 K": [0.31, 0.77, 6.7, null]}, "conductivity_over_relaxation_time_by_axis_1e18_per_ohm_m_s": {"a": {"300 K": [0.097, 0.94, 8.1, null], "600 K": [0.092, 0.85, 7.6, null], "900 K": [0.34, 0.82, 7.1, null]}, "c": {"300 K": [0.081, 0.81, 6.8, null], "600 K": [0.077, 0.73, 6.4, null], "900 K": [0.24, 0.69, 6.0, null]}}, "undoped_seebeck_coefficient_microvolt_per_K": {"300 K": -508, "600 K": -271, "900 K": -212}, "undoped_seebeck_coefficient_with_scattering_by_density_of_states_microvolt_per_K": {"300 K": -677, "600 K": -337, "900 K": -230}, "undoped_seebeck_coefficient_by_axis_microvolt_per_K": {"a": {"300 K": -518, "600 K": -294, "900 K": -229}, "c": {"300 K": -481, "600 K": -202, "900 K": -162}}, "undoped_conductivity_over_relaxation_time_1e18_per_ohm_m_s": {"300 K": 0.00029, "600 K": 0.042, "900 K": 0.34}, "undoped_conductivity_over_relaxation_time_by_axis_1e18_per_ohm_m_s": {"a": {"300 K": 0.00031, "600 K": 0.048, "900 K": 0.39}, "c": {"300 K": 0.00024, "600 K": 0.031, "900 K": 0.26}}, "undoped_carriers_of_each_sign_per_cm3": {"300 K": 420000000000000.0, "600 K": 1.1e+17, "900 K": 1.3e+18}, "fermi_level_below_the_valence_band_top_eV": {"300 K": [-0.05, 0.02, 0.16, null], "600 K": [-0.16, -0.03, 0.14, null], "900 K": [-0.25, -0.11, 0.11, null]}, "conductivity_mass_in_electron_masses": {"300 K": [0.31, 0.31, 0.37, null], "600 K": [0.34, 0.35, 0.39, null], "900 K": [0.38, 0.39, 0.42, null]}, "seebeck_mass_in_electron_masses": {"300 K": [0.45, 0.45, 0.47, null], "600 K": [0.47, 0.47, 0.5, null], "900 K": [0.51, 0.51, 0.54, null]}, "highest_power_factor_over_relaxation_time_1e10_W_per_m_K2_s": {"300 K": 4.1, "600 K": 13, "900 K": 27}, "doping_at_that_power_factor_per_cm3": {"300 K": 3e+19, "600 K": 9e+20, "900 K": 9e+20}, "seebeck_coefficient_at_that_power_factor_microvolt_per_K": {"300 K": 134, "600 K": 53, "900 K": 77}, "with_a_coefficient_of_at_least_100_microvolt_per_K": {"highest_power_factor_over_relaxation_time_1e10_W_per_m_K2_s": {"600 K": 11, "900 K": 24}, "doping_at_that_power_factor_per_cm3": {"600 K": 8e+19, "900 K": 4e+20}, "seebeck_coefficient_at_that_power_factor_microvolt_per_K": {"600 K": 136, "900 K": 101}}, "gap_of_these_bands_eV": 0.41}, "ground_state": {"method": "r²SCAN+rVV10", "program": "dft", "energy_above_hull_meV_per_atom": 1, "magnetic_order": "none"}, "notes_on_the_results": {"notes": ["The undoped crystal's own electrons and holes change the coefficient by 10 μV/K or more up to 10¹⁸ per cm³ at 600 K and up to 10¹⁹ at 900 K, and the second set's often at heavier doping and lower temperature too. Those values, of which some even have their sign reversed, hang on the gap, and on giving electrons and holes the same relaxation time. r²SCAN usually makes a gap too narrow. HSE06 gives these bands a gap of 0.76 eV.", "The bands have a gap of 0.41 eV, against a gap of 0.62 eV without spin–orbit coupling.", "The sums count the calculated bands' states within 1.2 eV of the band edges, with BoltzTraP2's limit on the Fermi function's argument (fd._FD_XMAX) set to 60. For the second set, our script finds the mean squared velocity at each energy in bins of 0.005 meV, on up to eight randomly shifted k-meshes.", "BoltzTraP2 interpolated the bands from 860 k-points that symmetry leaves distinct, and misses further points near the edges by about 1 meV. The crystal's lattice planes lie up to 17.7 Å apart, so each k-point near a band edge was put on a line of 16 across the zone, at right angles to those planes. As a check, the sums were repeated with lines of half as many, and with a Fourier series that is smoother from one line to the next, each time with other random shifts. That changes the given tables of Seebeck coefficients and conductivities by 3% or less, with a coefficient's size taken as at least 86 μV/K and at most 500.", "A null Seebeck coefficient at one doping is where the Fermi level would lie over 0.5 eV beyond the gap, which wasn't calculated.", "The highest power factor is sought among the dopings of 10¹⁷ to 10²¹ per cm³ that give the coefficient the carriers' own sign, and leave the Fermi level within 0.5 eV of the gap. At 600 and 900 K it is still rising at one of those limits. At 600 and 900 K its coefficient is under 100 μV/K in size, so the carriers' own conduction of heat would leave a poor thermoelectric."]}, "run_times": {"this_property": ["r²SCAN single point, 2 runs (10 atoms): 9 s (49 k-points) and 15 s (169 k-points) on 4 vCPUs (AMD EPYC).", "r²SCAN single point with band energies, 2 runs (10 atoms, 100 k-points): 14 s (bands at 7 k-points) and 27 s (bands at 55 k-points) on 4 vCPUs (AMD EPYC).", "r²SCAN+SOC single point with band energies, 7 runs (10 atoms, 100 k-points): from 20 s (bands at 20 k-points) to 3.6 min (bands at 244 k-points) on 16 vCPUs, summing to 11 min.", "BoltzTraP2, band interpolation and Boltzmann transport, 3 runs (10 atoms, 26 bands): from 45 s to 56 s (both of those: 860 irreducible k-points) on 4 vCPUs (AMD EPYC), summing to 2.5 min.", "Together these used 3.2 vCPU-hours."]}}